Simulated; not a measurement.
{"series": "Ordered monolayers: R–NH₂ → RNH₂*; bare Au(111); 5.49 molecules per nm²", "what_changes": "the tail", "about": "These values are gathered from the members' own records, and the series may have further members that aren't given here. A pair of members is compared in the methods that have both. The methods disagree on it if two put it in opposite orders, each by more than any stated margin, and it's otherwise too close to tell if one is within that margin. Signs are counted likewise. A percentage is null where the mean size is within the margin. Agreement between methods doesn't show that they're right.", "quantities": [{"quantity": "the energy of the equation, per molecule, in eV", "methods_and_checks": ["Plane-wave PAW DFT in VASP 6.6.1, at 0 K with no vibrations. rev-vdW-DF2 relaxed the structures, and r²SCAN+rVV10, optB88-vdW and BEEF-vdW are single points on those. These calculations missed our marks against measured monolayers, as their changes of work function are off by 69 to 87%, mostly too negative, and their energies are unchecked. A second, harder search of 55 random layers found a packing over 0.1 eV lower for 3 of them, by up to 0.3 eV (16%). It moved their changes of work function, which depend strongly on the packing, by about 0.14 eV (12%) on average, and by up to 1.6 eV."], "members": [{"member": "R = butyl", "note": "Not every molecule has a bond to the face, going by distances.", "rev-vdW-DF2": -0.88, "r²SCAN+rVV10": -0.95, "optB88-vdW": -1.04, "BEEF-vdW": -0.57}, {"member": "R = octyl", "note": "Not every molecule has a bond to the face, going by distances.", "rev-vdW-DF2": -1.18, "r²SCAN+rVV10": -1.29, "optB88-vdW": -1.49, "BEEF-vdW": -0.67}, {"member": "R = dodecyl", "note": "Not every molecule has a bond to the face, going by distances.", "rev-vdW-DF2": -1.56, "r²SCAN+rVV10": -1.65, "optB88-vdW": -2.01, "BEEF-vdW": -1.03}, {"member": "R = octadecyl", "note": "Not every molecule has a bond to the face, going by distances.", "rev-vdW-DF2": -2.06, "r²SCAN+rVV10": -2.16, "optB88-vdW": -2.72, "BEEF-vdW": -1.44}], "agreement": {"margin": 0.1, "all methods": {"on_each_member's_sign": {"agree": 4, "disagree": 0}, "on_each_pair's_order": {"agree": 5, "disagree": 0, "too_close_to_tell": 1}}, "r²SCAN+rVV10 against rev-vdW-DF2": {"on_each_member's_sign": {"agree": 4, "disagree": 0}, "on_each_pair's_order": {"agree": 6, "disagree": 0}, "mean_difference": -0.0925, "mean_absolute_difference_as_percent_of_the_mean_size": 6.5, "mean_absolute_difference_in_changes_between_members_as_percent_of_their_mean_size": 3.3}, "optB88-vdW against rev-vdW-DF2": {"on_each_member's_sign": {"agree": 4, "disagree": 0}, "on_each_pair's_order": {"agree": 6, "disagree": 0}, "mean_difference": -0.395, "mean_absolute_difference_as_percent_of_the_mean_size": 27.8, "mean_absolute_difference_in_changes_between_members_as_percent_of_their_mean_size": 41.8}, "BEEF-vdW against rev-vdW-DF2": {"on_each_member's_sign": {"agree": 4, "disagree": 0}, "on_each_pair's_order": {"agree": 5, "disagree": 0, "too_close_to_tell": 1}, "mean_difference": 0.493, "mean_absolute_difference_as_percent_of_the_mean_size": 34.7, "mean_absolute_difference_in_changes_between_members_as_percent_of_their_mean_size": 24.2}}}, {"quantity": "the change of work function, in eV", "methods_and_checks": ["Plane-wave PAW DFT in VASP 6.6.1, at 0 K with no vibrations. rev-vdW-DF2 relaxed the structures, and r²SCAN+rVV10, optB88-vdW and BEEF-vdW are single points on those. These calculations missed our marks against measured monolayers, as their changes of work function are off by 69 to 87%, mostly too negative, and their energies are unchecked. A second, harder search of 55 random layers found a packing over 0.1 eV lower for 3 of them, by up to 0.3 eV (16%). It moved their changes of work function, which depend strongly on the packing, by about 0.14 eV (12%) on average, and by up to 1.6 eV."], "members": [{"member": "R = butyl", "note": "Not every molecule has a bond to the face, going by distances.", "rev-vdW-DF2": -2.21, "r²SCAN+rVV10": -2.18, "optB88-vdW": -2.21, "BEEF-vdW": -2.1}, {"member": "R = octyl", "note": "Not every molecule has a bond to the face, going by distances.", "rev-vdW-DF2": -2.13, "r²SCAN+rVV10": -2.11, "optB88-vdW": -2.12, "BEEF-vdW": -2.03}, {"member": "R = dodecyl", "note": "Not every molecule has a bond to the face, going by distances.", "rev-vdW-DF2": -2.14, "r²SCAN+rVV10": -2.11, "optB88-vdW": -2.12, "BEEF-vdW": -2.03}, {"member": "R = octadecyl", "note": "Not every molecule has a bond to the face, going by distances.", "rev-vdW-DF2": -2.17, "r²SCAN+rVV10": -2.14, "optB88-vdW": -2.17, "BEEF-vdW": -2.06}], "agreement": {"margin": 0.3, "all methods": {"on_each_member's_sign": {"agree": 4, "disagree": 0}, "on_each_pair's_order": {"agree": 0, "disagree": 0, "too_close_to_tell": 6}}, "r²SCAN+rVV10 against rev-vdW-DF2": {"on_each_member's_sign": {"agree": 4, "disagree": 0}, "on_each_pair's_order": {"agree": 0, "disagree": 0, "too_close_to_tell": 6}, "mean_difference": 0.0275, "mean_absolute_difference_as_percent_of_the_mean_size": 1.3, "mean_absolute_difference_in_changes_between_members_as_percent_of_their_mean_size": null}, "optB88-vdW against rev-vdW-DF2": {"on_each_member's_sign": {"agree": 4, "disagree": 0}, "on_each_pair's_order": {"agree": 0, "disagree": 0, "too_close_to_tell": 6}, "mean_difference": 0.0075, "mean_absolute_difference_as_percent_of_the_mean_size": 0.3, "mean_absolute_difference_in_changes_between_members_as_percent_of_their_mean_size": null}, "BEEF-vdW against rev-vdW-DF2": {"on_each_member's_sign": {"agree": 4, "disagree": 0}, "on_each_pair's_order": {"agree": 0, "disagree": 0, "too_close_to_tell": 6}, "mean_difference": 0.108, "mean_absolute_difference_as_percent_of_the_mean_size": 5.0, "mean_absolute_difference_in_changes_between_members_as_percent_of_their_mean_size": null}}}]}